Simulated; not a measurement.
{"series": "Wet etching of SiF₃–OSi(OH)₃ by H₃O⁺ (hydrolysis)", "what_changes": "the number of explicit waters", "about": "These values are gathered from the members' own records, and the series may have further members that aren't given here. A pair of members is compared in the methods that have both. The methods disagree on it if two put it in opposite orders, each by more than any stated margin, and it's otherwise too close to tell if one is within that margin. Signs are counted likewise. A percentage is null where the mean size is within the margin. Agreement between methods doesn't show that they're right.", "quantities": [{"quantity": "the free-energy barrier at 25 °C, in kJ/mol, as the largest rise from the separate reactants, their complex or an intermediate", "methods_and_checks": ["Each cluster is a free molecule, whose name gives the bond that breaks after a dash, or as atoms 1 and 2 of its SMILES, and one step's rate isn't a film's etch rate. The functionals' values are def2-TZVPD single points by PySCF 2.15.1, in SMD water unless another continuum is named, on B3LYP-D4's structures, which a learned potential proposed, and with B3LYP-D4's vibrations. Any CCSD(T) is Psi4 1.11's DLPNO, with MP2's correction to the basis limit and ωB97M-V's solvation. The separate reactants are the cluster alone, and the etchant with its waters, each at 1 mol/L but for water, which is pure. Every method's barrier is along the path whose top is the lowest found by ωB97M-V, though it may start from a minimum beside that path, and every method's highest free energy is on that same path, which needn't be the lowest by the other methods. These calculations missed their check against measurements. ωB97M-V's barriers are 13 kJ/mol (17%) off on average for molecules in water, and order 49 of 53 clearly different pairs rightly, but its differences are about as far off as the measured ones are large. Against films' etch rates it's 27 kJ/mol (30%) off for Si, Ge and their compounds, and 44 (54%) too low for metals' oxides. It orders only 24 of 35 clear pairs of films rightly, and wrongly makes nitride faster than silica in dilute HF, and Ge slower than Si in H₂O₂.", {"for": ["no further water molecules", "1 further water molecule"], "about": "The continuum alone hydrates a small ion too weakly, so with few waters the separate reactants lie too high, by tens of kJ/mol where there are none, and the levels above them are too low. The barrier can still be much higher, with so little water to carry a proton or hydrate the group that leaves."}, "Water's own path also runs in such a bath, so a barrier above water's doesn't mean that this etchant slows the step.", {"for": ["2 further water molecules", "3 further water molecules", "4 further water molecules", "6 further water molecules"], "about": "H₃O⁺ has to stay beside the bond, and one of its own few waters attacks, so its barrier is probably higher than in a bath. "}], "members": [{"member": "no further water molecules", "note": "Associative.", "ωB97M-V": 109.7, "PBE0-D3(BJ)": 111.0, "r²SCAN-D4": 108.7, "LC-ωPBE-D3(BJ)": 113.1, "CCSD(T)": 117.0, "ωB97M-V in C-PCM": 89.9}, {"member": "1 further water molecule", "note": "Associative. Its record lists a doubt.", "ωB97M-V": 103.4, "PBE0-D3(BJ)": 106.5, "r²SCAN-D4": 101.5, "LC-ωPBE-D3(BJ)": 103.6, "CCSD(T)": 111.2}, {"member": "2 further water molecules", "note": "Associative.", "PBE0-D3(BJ)": 78.8, "r²SCAN-D4": 69.1, "LC-ωPBE-D3(BJ)": 74.9, "ωB97M-V in C-PCM": 76.2}, {"member": "3 further water molecules", "note": "Associative.", "PBE0-D3(BJ)": 68.4, "r²SCAN-D4": 63.3, "LC-ωPBE-D3(BJ)": 72.7, "CCSD(T)": 83.1, "ωB97M-V in C-PCM": 83.0}, {"member": "4 further water molecules", "note": "Associative.", "PBE0-D3(BJ)": 49.4, "r²SCAN-D4": 45.1, "LC-ωPBE-D3(BJ)": 50.7, "ωB97M-V in C-PCM": 67.9}, {"member": "6 further water molecules", "note": "Associative.", "PBE0-D3(BJ)": 45.4, "r²SCAN-D4": 39.5, "LC-ωPBE-D3(BJ)": 52.2, "ωB97M-V in C-PCM": 63.1}]}, {"quantity": "the path's highest free energy above the separate reactants at 25 °C, in kJ/mol", "methods_and_checks": ["Each cluster is a free molecule, whose name gives the bond that breaks after a dash, or as atoms 1 and 2 of its SMILES, and one step's rate isn't a film's etch rate. The functionals' values are def2-TZVPD single points by PySCF 2.15.1, in SMD water unless another continuum is named, on B3LYP-D4's structures, which a learned potential proposed, and with B3LYP-D4's vibrations. Any CCSD(T) is Psi4 1.11's DLPNO, with MP2's correction to the basis limit and ωB97M-V's solvation. The separate reactants are the cluster alone, and the etchant with its waters, each at 1 mol/L but for water, which is pure. Every method's barrier is along the path whose top is the lowest found by ωB97M-V, though it may start from a minimum beside that path, and every method's highest free energy is on that same path, which needn't be the lowest by the other methods. These calculations missed their check against measurements. ωB97M-V's barriers are 13 kJ/mol (17%) off on average for molecules in water, and order 49 of 53 clearly different pairs rightly, but its differences are about as far off as the measured ones are large. Against films' etch rates it's 27 kJ/mol (30%) off for Si, Ge and their compounds, and 44 (54%) too low for metals' oxides. It orders only 24 of 35 clear pairs of films rightly, and wrongly makes nitride faster than silica in dilute HF, and Ge slower than Si in H₂O₂.", {"for": ["no further water molecules", "1 further water molecule"], "about": "The continuum alone hydrates a small ion too weakly, so with few waters the separate reactants lie too high, by tens of kJ/mol where there are none, and the levels above them are too low. The barrier can still be much higher, with so little water to carry a proton or hydrate the group that leaves."}, "Water's own path also runs in such a bath, so a barrier above water's doesn't mean that this etchant slows the step.", {"for": ["2 further water molecules", "3 further water molecules", "4 further water molecules", "6 further water molecules"], "about": "H₃O⁺ has to stay beside the bond, and one of its own few waters attacks, so its barrier is probably higher than in a bath. "}], "members": [{"member": "no further water molecules", "ωB97M-V": 109.7, "PBE0-D3(BJ)": 110.6, "r²SCAN-D4": 108.7, "LC-ωPBE-D3(BJ)": 113.1, "CCSD(T)": 117.0, "ωB97M-V in C-PCM": 89.9}, {"member": "1 further water molecule", "ωB97M-V": 103.4, "PBE0-D3(BJ)": 106.5, "r²SCAN-D4": 101.5, "LC-ωPBE-D3(BJ)": 103.6, "CCSD(T)": 111.2}, {"member": "2 further water molecules", "PBE0-D3(BJ)": 78.8, "r²SCAN-D4": 69.1, "LC-ωPBE-D3(BJ)": 74.9, "ωB97M-V in C-PCM": 76.2}, {"member": "3 further water molecules", "PBE0-D3(BJ)": 68.4, "r²SCAN-D4": 63.3, "LC-ωPBE-D3(BJ)": 72.7, "CCSD(T)": 83.1, "ωB97M-V in C-PCM": 83.0}, {"member": "4 further water molecules", "PBE0-D3(BJ)": 49.4, "r²SCAN-D4": 45.1, "LC-ωPBE-D3(BJ)": 50.7, "ωB97M-V in C-PCM": 67.9}, {"member": "6 further water molecules", "PBE0-D3(BJ)": 45.4, "r²SCAN-D4": 39.5, "LC-ωPBE-D3(BJ)": 52.2, "ωB97M-V in C-PCM": 63.1}]}]}